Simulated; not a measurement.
{"series": "Clusters of 3 atoms on graphene", "what_changes": "the metal", "about": "These values are gathered from the members' own records, and the series may have further members that aren't given here. A pair of members is compared in the methods that have both. The methods disagree on it if two put it in opposite orders, each by more than any stated margin, and it's otherwise too close to tell if one is within that margin. Signs are counted likewise. A percentage is null where the mean size is within the margin. Agreement between methods doesn't show that they're right.", "quantities": [{"quantity": "heaped less flat, for the whole cluster (positive if flat is lower), in eV", "methods_and_checks": ["Slab DFT in our DFT code, on the lowest flat and heaped clusters that a search with learned potentials and DFT found. Each semilocal method relaxed those, and any hybrid's or VASP's values are single points. A positive binding is a gain. One that breaks or much stretches a bond of the slab counts as reacted, and is used only where no other was found, or where most clusters react. A cluster is heaped if an atom sits on top of others, or stands over 1.2 Å above one and clearly further from the slab, so an upright one counts. Any other is called flat, and can be tilted, puckered or even three-dimensional. Either may be a saddle. This method missed our own marks against measurements. In r²SCAN+rVV10, dimers' binding on metals had a median error of 47% (0.09 eV; always guessing the measured median gives 34%), too strong in 6 of 14, with the right sign in 10 of 11 changes over 0.1 eV. Lone atoms' binding, nearly all on metals, had a median error of 26% (0.53 eV; always guessing the measured median gives 15%), too strong in 21 of 26, with the right sign in 48 of 62 changes over 0.1 eV. Whether the flat cluster of six is the lower gave the observed wetting in 50 of 59 pairs, and wrongly said 'wets' in 9 and 'does not wet' in 0, while guessing that metals alone are wetted gets 50. No nitride, silica or passivated face was among these. The search can miss a form's lowest cluster, and the slab, its mesh or a sheet's cell can be too small. A search of twice the effort from another seed, on 25 random pairs whose surface mostly stays intact, ended over 0.1 eV lower for 8 of 129 structures and as much higher for 1 (by at most 1.2 eV, or 11% of that one's binding against free atoms). It found 6 forms that the first hadn't, and missed 3. With a denser mesh (and a metal one layer thicker) or a wider sheet, the binding per atom of 12 clusters of four against free atoms moved by at most 0.09 eV (2%). Heaped less flat moved by at most 0.11 eV (10% of its mean size), but for one case whose new search missed the lowest heap, by 2.0 eV."], "members": [{"member": "Ag", "r²SCAN+rVV10": -0.22}, {"member": "Al", "r²SCAN+rVV10": -0.31, "PBEsol": 0.02, "rev-vdW-DF2": -0.05}, {"member": "Au", "r²SCAN+rVV10": -0.4, "PBEsol": -0.66, "rev-vdW-DF2": -0.2}, {"member": "Bi", "r²SCAN+rVV10": 0.13, "PBEsol": 0.05, "rev-vdW-DF2": 0.14}, {"member": "Co", "r²SCAN+rVV10": -0.5, "PBEsol": -0.62, "rev-vdW-DF2": -0.67}, {"member": "Cu", "r²SCAN+rVV10": -0.55, "PBEsol": -0.58, "rev-vdW-DF2": -0.6}, {"member": "Fe", "r²SCAN+rVV10": -0.21, "PBEsol": -0.12, "rev-vdW-DF2": -0.14}, {"member": "In", "r²SCAN+rVV10": 0.17, "PBEsol": 0.04, "rev-vdW-DF2": 0.16}, {"member": "Ir", "note": "In PBEsol its lone adatom is another, from a wider search.", "r²SCAN+rVV10": -0.56, "PBEsol": -0.03, "rev-vdW-DF2": -0.05}, {"member": "Mg", "r²SCAN+rVV10": 0.12, "PBEsol": 0.03, "rev-vdW-DF2": 0.04}, {"member": "Mn", "note": "Its flat form's atoms differ in height by 0.9 Å, so that form isn't a level layer. Its own record lists doubts.", "r²SCAN+rVV10": -0.5}, {"member": "Mo", "note": "In PBEsol and rev-vdW-DF2 its lone adatom is another, from a wider search. Its own record lists doubts.", "r²SCAN+rVV10": -0.09, "PBEsol": -0.37, "rev-vdW-DF2": -0.32}, {"member": "Nb", "note": "Its own record lists doubts.", "r²SCAN+rVV10": 1.11, "PBEsol": 1.22, "rev-vdW-DF2": 1.12}, {"member": "Ni", "note": "Its own record lists doubts.", "r²SCAN+rVV10": -0.52, "PBEsol": -0.24, "rev-vdW-DF2": -0.42}, {"member": "Pd", "note": "Its own record lists doubts.", "r²SCAN+rVV10": 0.24, "PBEsol": 0.27, "rev-vdW-DF2": 0.17}, {"member": "Pt", "note": "Its own record lists doubts.", "r²SCAN+rVV10": -1.26, "PBEsol": -1.14, "rev-vdW-DF2": -1.09}, {"member": "Re", "note": "Its flat form's atoms differ in height by 1.1 Å, so that form isn't a level layer. In PBEsol its lone adatom is another, from a wider search.", "r²SCAN+rVV10": -0.83, "PBEsol": -0.9, "rev-vdW-DF2": -0.6}, {"member": "Rh", "r²SCAN+rVV10": 0.12, "PBEsol": 0.43, "rev-vdW-DF2": 0.25}, {"member": "Ru", "note": "Its flat form's atoms differ in height by 1.2 Å, so that form isn't a level layer.", "r²SCAN+rVV10": -0.27, "PBEsol": -0.29, "rev-vdW-DF2": -0.22}, {"member": "Sb", "r²SCAN+rVV10": 0.13, "PBEsol": 0.05, "rev-vdW-DF2": 0.13}, {"member": "Sn", "note": "Its own record lists doubts.", "r²SCAN+rVV10": 0.09, "PBEsol": 0.02, "rev-vdW-DF2": 0.1}, {"member": "Ta", "note": "Its own record lists doubts.", "r²SCAN+rVV10": 1.14, "PBEsol": 1.25, "rev-vdW-DF2": 1.2}, {"member": "Ti", "note": "Its own record lists doubts.", "r²SCAN+rVV10": 0.85, "PBEsol": 1.22, "rev-vdW-DF2": 0.86}, {"member": "W", "note": "In PBEsol its lone adatom is another, from a wider search.", "r²SCAN+rVV10": -0.07, "PBEsol": -0.16, "rev-vdW-DF2": -0.17}], "agreement": {"margin": 0.05, "all methods": {"on_each_member's_sign": {"agree": 15, "disagree": 0, "too_close_to_tell": 7}, "on_each_pair's_order": {"agree": 172, "disagree": 17, "too_close_to_tell": 42}}, "PBEsol against r²SCAN+rVV10": {"on_each_member's_sign": {"agree": 15, "disagree": 0, "too_close_to_tell": 7}, "on_each_pair's_order": {"agree": 181, "disagree": 15, "too_close_to_tell": 35}, "mean_difference": 0.0436, "mean_absolute_difference_as_percent_of_the_mean_size": 37.2, "mean_absolute_difference_in_changes_between_members_as_percent_of_their_mean_size": 36.4}, "rev-vdW-DF2 against r²SCAN+rVV10": {"on_each_member's_sign": {"agree": 19, "disagree": 0, "too_close_to_tell": 3}, "on_each_pair's_order": {"agree": 186, "disagree": 14, "too_close_to_tell": 31}, "mean_difference": 0.0505, "mean_absolute_difference_as_percent_of_the_mean_size": 26.2, "mean_absolute_difference_in_changes_between_members_as_percent_of_their_mean_size": 27.0}}}, {"quantity": "binding per atom, against lone adatoms, in eV", "methods_and_checks": ["Slab DFT in our DFT code, on the lowest flat and heaped clusters that a search with learned potentials and DFT found. Each semilocal method relaxed those, and any hybrid's or VASP's values are single points. A positive binding is a gain. One that breaks or much stretches a bond of the slab counts as reacted, and is used only where no other was found, or where most clusters react. A cluster is heaped if an atom sits on top of others, or stands over 1.2 Å above one and clearly further from the slab, so an upright one counts. Any other is called flat, and can be tilted, puckered or even three-dimensional. Either may be a saddle. This method missed our own marks against measurements. In r²SCAN+rVV10, dimers' binding on metals had a median error of 47% (0.09 eV; always guessing the measured median gives 34%), too strong in 6 of 14, with the right sign in 10 of 11 changes over 0.1 eV. Lone atoms' binding, nearly all on metals, had a median error of 26% (0.53 eV; always guessing the measured median gives 15%), too strong in 21 of 26, with the right sign in 48 of 62 changes over 0.1 eV. Whether the flat cluster of six is the lower gave the observed wetting in 50 of 59 pairs, and wrongly said 'wets' in 9 and 'does not wet' in 0, while guessing that metals alone are wetted gets 50. No nitride, silica or passivated face was among these. The search can miss a form's lowest cluster, and the slab, its mesh or a sheet's cell can be too small. A search of twice the effort from another seed, on 25 random pairs whose surface mostly stays intact, ended over 0.1 eV lower for 8 of 129 structures and as much higher for 1 (by at most 1.2 eV, or 11% of that one's binding against free atoms). It found 6 forms that the first hadn't, and missed 3. With a denser mesh (and a metal one layer thicker) or a wider sheet, the binding per atom of 12 clusters of four against free atoms moved by at most 0.09 eV (2%). Heaped less flat moved by at most 0.11 eV (10% of its mean size), but for one case whose new search missed the lowest heap, by 2.0 eV."], "members": [{"member": "Ag", "r²SCAN+rVV10": 1.01, "PBEsol": 1.15, "rev-vdW-DF2": 0.93}, {"member": "Al", "r²SCAN+rVV10": 0.51, "PBEsol": 0.33, "rev-vdW-DF2": 0.3}, {"member": "Au", "r²SCAN+rVV10": 1.22, "PBEsol": 1.33, "rev-vdW-DF2": 1.17}, {"member": "Bi", "r²SCAN+rVV10": 1.45, "PBEsol": 1.85, "rev-vdW-DF2": 1.71}, {"member": "Co", "r²SCAN+rVV10": 1.25, "PBEsol": 1.14, "rev-vdW-DF2": 1.24}, {"member": "Cu", "r²SCAN+rVV10": 1.24, "PBEsol": 1.33, "rev-vdW-DF2": 1.21}, {"member": "Fe", "r²SCAN+rVV10": 1.26, "PBEsol": 1.25}, {"member": "In", "r²SCAN+rVV10": 0.38, "PBEsol": 0.26, "rev-vdW-DF2": 0.28}, {"member": "Ir", "note": "In PBEsol its lone adatom is another, from a wider search.", "r²SCAN+rVV10": 2.19, "PBEsol": 2.2, "rev-vdW-DF2": 2.13}, {"member": "Mg", "r²SCAN+rVV10": 0.2, "PBEsol": 0.22, "rev-vdW-DF2": 0.07}, {"member": "Mn", "note": "Its flat form's atoms differ in height by 0.9 Å, so that form isn't a level layer. Its own record lists doubts.", "r²SCAN+rVV10": 0.75, "PBEsol": 1.22, "rev-vdW-DF2": 1.05}, {"member": "Mo", "note": "In PBEsol and rev-vdW-DF2 its lone adatom is another, from a wider search. Its own record lists doubts.", "r²SCAN+rVV10": 1.74, "PBEsol": 2.48, "rev-vdW-DF2": 2.58}, {"member": "Nb", "note": "Its own record lists doubts.", "r²SCAN+rVV10": 2.18, "PBEsol": 2.48}, {"member": "Ni", "note": "Its own record lists doubts.", "r²SCAN+rVV10": 1.06, "PBEsol": 0.72, "rev-vdW-DF2": 0.89}, {"member": "Pd", "note": "Its own record lists doubts.", "r²SCAN+rVV10": 0.49, "PBEsol": 0.52, "rev-vdW-DF2": 0.45}, {"member": "Pt", "note": "Its own record lists doubts.", "r²SCAN+rVV10": 1.36, "PBEsol": 1.35, "rev-vdW-DF2": 1.26}, {"member": "Re", "note": "Its flat form's atoms differ in height by 1.1 Å, so that form isn't a level layer. In PBEsol its lone adatom is another, from a wider search.", "r²SCAN+rVV10": 2.86, "PBEsol": 3.26, "rev-vdW-DF2": 3.24}, {"member": "Rh", "r²SCAN+rVV10": 1.12, "PBEsol": 1.0, "rev-vdW-DF2": 1.03}, {"member": "Ru", "note": "Its flat form's atoms differ in height by 1.2 Å, so that form isn't a level layer.", "r²SCAN+rVV10": 1.32, "PBEsol": 1.49, "rev-vdW-DF2": 1.53}, {"member": "Sb", "r²SCAN+rVV10": 1.72, "PBEsol": 2.04, "rev-vdW-DF2": 1.87}, {"member": "Sn", "note": "Its own record lists doubts.", "r²SCAN+rVV10": 1.58, "PBEsol": 1.65, "rev-vdW-DF2": 1.55}, {"member": "Ta", "note": "Its own record lists doubts.", "r²SCAN+rVV10": 2.51}, {"member": "Ti", "note": "Its own record lists doubts.", "r²SCAN+rVV10": 1.12}, {"member": "W", "note": "In PBEsol its lone adatom is another, from a wider search.", "r²SCAN+rVV10": 2.76, "PBEsol": 3.31, "rev-vdW-DF2": 3.41}, {"member": "Zn", "r²SCAN+rVV10": 0.17, "PBEsol": 0.19, "rev-vdW-DF2": 0.06}]}, {"quantity": "energy per atom over the bulk metal, in eV", "methods_and_checks": ["Slab DFT in our DFT code, on the lowest flat and heaped clusters that a search with learned potentials and DFT found. Each semilocal method relaxed those, and any hybrid's or VASP's values are single points. A positive binding is a gain. One that breaks or much stretches a bond of the slab counts as reacted, and is used only where no other was found, or where most clusters react. A cluster is heaped if an atom sits on top of others, or stands over 1.2 Å above one and clearly further from the slab, so an upright one counts. Any other is called flat, and can be tilted, puckered or even three-dimensional. Either may be a saddle. This method missed our own marks against measurements. In r²SCAN+rVV10, dimers' binding on metals had a median error of 47% (0.09 eV; always guessing the measured median gives 34%), too strong in 6 of 14, with the right sign in 10 of 11 changes over 0.1 eV. Lone atoms' binding, nearly all on metals, had a median error of 26% (0.53 eV; always guessing the measured median gives 15%), too strong in 21 of 26, with the right sign in 48 of 62 changes over 0.1 eV. Whether the flat cluster of six is the lower gave the observed wetting in 50 of 59 pairs, and wrongly said 'wets' in 9 and 'does not wet' in 0, while guessing that metals alone are wetted gets 50. No nitride, silica or passivated face was among these. The search can miss a form's lowest cluster, and the slab, its mesh or a sheet's cell can be too small. A search of twice the effort from another seed, on 25 random pairs whose surface mostly stays intact, ended over 0.1 eV lower for 8 of 129 structures and as much higher for 1 (by at most 1.2 eV, or 11% of that one's binding against free atoms). It found 6 forms that the first hadn't, and missed 3. With a denser mesh (and a metal one layer thicker) or a wider sheet, the binding per atom of 12 clusters of four against free atoms moved by at most 0.09 eV (2%). Heaped less flat moved by at most 0.11 eV (10% of its mean size), but for one case whose new search missed the lowest heap, by 2.0 eV."], "members": [{"member": "Ag", "r²SCAN+rVV10": 1.88, "PBEsol": 1.84, "rev-vdW-DF2": 1.66}, {"member": "Al", "r²SCAN+rVV10": 2.22, "PBEsol": 2.22, "rev-vdW-DF2": 1.94}, {"member": "Au", "r²SCAN+rVV10": 2.09, "PBEsol": 2.0, "rev-vdW-DF2": 1.82}, {"member": "Co", "r²SCAN+rVV10": 2.84, "PBEsol": 2.91, "rev-vdW-DF2": 2.77}, {"member": "Cu", "r²SCAN+rVV10": 2.28, "PBEsol": 2.2, "rev-vdW-DF2": 1.99}, {"member": "Fe", "r²SCAN+rVV10": 2.98, "PBEsol": 2.96, "rev-vdW-DF2": 2.8}, {"member": "Ir", "note": "In PBEsol its lone adatom is another, from a wider search.", "r²SCAN+rVV10": 4.21, "PBEsol": 4.29, "rev-vdW-DF2": 4.06}, {"member": "Mg", "r²SCAN+rVV10": 1.48, "PBEsol": 1.44, "rev-vdW-DF2": 1.15}, {"member": "Mo", "note": "In PBEsol and rev-vdW-DF2 its lone adatom is another, from a wider search. Its own record lists doubts.", "r²SCAN+rVV10": 3.96, "PBEsol": 3.84, "rev-vdW-DF2": 3.7}, {"member": "Nb", "note": "Its own record lists doubts.", "r²SCAN+rVV10": 3.28, "PBEsol": 3.23, "rev-vdW-DF2": 3.13}, {"member": "Ni", "note": "Its own record lists doubts.", "r²SCAN+rVV10": 2.6, "PBEsol": 2.64, "rev-vdW-DF2": 2.43}, {"member": "Pd", "note": "Its own record lists doubts.", "r²SCAN+rVV10": 2.44, "PBEsol": 2.38, "rev-vdW-DF2": 2.25}, {"member": "Pt", "note": "Its own record lists doubts.", "r²SCAN+rVV10": 3.01, "PBEsol": 2.95, "rev-vdW-DF2": 2.77}, {"member": "Re", "note": "Its flat form's atoms differ in height by 1.1 Å, so that form isn't a level layer. In PBEsol its lone adatom is another, from a wider search.", "r²SCAN+rVV10": 4.89, "PBEsol": 4.76, "rev-vdW-DF2": 4.64}, {"member": "Rh", "r²SCAN+rVV10": 3.27, "PBEsol": 3.33, "rev-vdW-DF2": 3.19}, {"member": "Ru", "note": "Its flat form's atoms differ in height by 1.2 Å, so that form isn't a level layer.", "r²SCAN+rVV10": 3.95, "PBEsol": 3.95, "rev-vdW-DF2": 3.8}, {"member": "Ta", "note": "Its own record lists doubts.", "r²SCAN+rVV10": 4.04, "PBEsol": 3.86, "rev-vdW-DF2": 3.74}, {"member": "Ti", "note": "Its own record lists doubts.", "r²SCAN+rVV10": 2.28, "PBEsol": 2.22, "rev-vdW-DF2": 2.24}, {"member": "W", "note": "In PBEsol its lone adatom is another, from a wider search.", "r²SCAN+rVV10": 5.0, "PBEsol": 4.8, "rev-vdW-DF2": 4.62}, {"member": "Zn", "PBEsol": 1.34, "rev-vdW-DF2": 0.91}]}]}